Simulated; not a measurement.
{"formula": "SrAt2·2H2O", "space_group": "C2/c", "property": "Bader charges", "method": {"name": "r²SCAN, with Bader's analysis of the density", "program": "our DFT code", "known_error": "In our tests on over 100 crystals, our DFT code's and VASP's mean charges of an element differed by 0.01 e in the median, and by about 0.3 e at most, in perchlorates, where our DFT code's match a calculation with all the electrons."}, "notes": ["A Bader charge is not an oxidation state: in a salt it's usually smaller, and in an alloy it also counts how the atoms share the space.", "Our own script averages the atoms' charges, and gives any maximum of the density on a bond between two like atoms of a non-metal or metalloid to those atoms.", "The values leave out spin–orbit coupling.", "The remaining notes are on the crystal's structure and ground state.", "Nearly all the compounds of At from which the hull is built are copies of like elements' compounds, so a missing competing phase is likelier than usual.", "Spin–orbit coupling, left out unless a result names it, is strong in At. In our r²SCAN tests it raised four astatides' formation energies by 0.2 eV per At atom, lowered KAtF₄'s by as much, and narrowed the astatides' gaps by up to 0.9 eV.", "The gap in r²SCAN is typically 20 to 30% too narrow, by our tests.", "With spin–orbit coupling a gap in r²SCAN is usually too narrow, so it needn't be nearer the real one than the gap without."], "values": {"mean_charges_e": {"Sr": 1.65, "O": -1.28, "H": 0.59, "At": -0.73}, "mean_basin_volumes_Å3": {"Sr": 20.0, "O": 16.9, "H": 2.5, "At": 51.2}}, "structure": {"cell": {"a": 11.154, "b": 7.576, "c": 8.418, "beta": 110.93}, "sites": [["Sr", "4e", 0, 0.0906, 0.25], ["O", "8f", 0.0078, 0.1971, 0.947], ["H", "8f", 0.0652, 0.2739, 0.6124], ["H", "8f", 0.0824, 0.2717, 0.9602], ["At", "8f", 0.2039, 0.4763, 0.3411]], "relaxed_in": "r²SCAN", "starting_structure": "a guess, made by putting other elements into a known structure and scaling its cell"}, "ground_state": {"method": "r²SCAN", "program": "our DFT code", "energy_above_hull_meV_per_atom": 0, "magnetic_order": "none"}, "run_times": {"this_property": ["Our DFT code, r²SCAN single point with Bader charges (18 atoms, 144 k-points): 13 s on 16 vCPUs (Intel Xeon)."]}}